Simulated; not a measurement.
{"material": "P312 SrGeTeO₆(11-20) on R-3c PrAlO₃(10-11)", "family": "junctions of semiconductors and insulators", "design": {"substrate": "PrAlO3", "film": "SrGeTeO6", "fit": 1}, "method": "One abrupt interface between two stoichiometric slabs in vacuum, at 0 K, with the film strained to the substrate. Indices are on the axes of each space group's standard setting. Each crystal was relaxed beforehand in r²SCAN+rVV10 in VASP. The learned potential PET-MAD ranked its faces and endings, and with D3 chose the arrangement, and but for magnetic metals and some other magnets set the film's thinning and inner displacements and each slab's far face, which DFT holds as they are. r²SCAN+rVV10 in our DFT code (PAW, 480 eV, dipole correction) relaxed up to 6 Å on each side of the interface, and the same atoms of each slab alone, for up to three pairs of endings. The values are those of the pair with the highest work of separation less the cost of its two cuts, which is the potential's less what the bare slabs gain in DFT. Band edges are those of the unstrained bulk crystals in HSE06, plus any spin–orbit shift from r²SCAN in VASP, lined up by the atoms' potentials in each slab's middle, and followed to the interface along any field there.", "check_against_measurements": {"summary": "The valence offsets were compared with published measurements on 103 pairs, whatever face was measured, and the conduction offsets on 40, many of them derived from measured gaps. They were 0.91 and 0.93 eV off (root mean square). Half of the valence offsets were within 0.38 eV, but 19 missed by over 1 eV, and the worst by 3.9 eV. Sorted afterwards, those with a face that is said to be made neutral by a partly filled plane, or with a warning of a field, did no better than predicting no change, and those with a gap of over 6 eV were about 1.2 eV off. The work and the dipole are unchecked. About a fifth of the library was added after this comparison: most of its magnets, ordered alloys and semimetals, every crystal of over 24 atoms, and those with Pr, Nd or a noble gas.", "properties": {"valence offset": {"bar": "missed, with a mean error in a change of 0.92 eV, against a bar of 0.35 and 1.76 for predicting no change", "least_change_taken_as_resolved": "0.95 eV"}, "conduction offset": {"bar": "missed, with a mean error in a change of 0.70 eV, against a bar of 0.35 and 1.42 for predicting no change", "least_change_taken_as_resolved": "0.95 eV"}}}, "warnings": ["The 4f electrons of Pr are held in the core, as for a trivalent atom, by pslibrary's PAW files with an added f projector that was set by agreement with VASP.", "In real PrAlO₃, 4f levels can lie inside this gap, which may then be narrower by over 1 eV, with a higher valence edge, and neither code has them.", "Nothing tests how far the two crystals would react in time, or whether this interface could be grown. Other faces, endings or oxygen contents can give very different values."], "caution": "Some of these results are doubtful; see the notes after them.", "substrate": {"formula": "PrAlO3", "space_group": "R-3c", "lattice_lengths_A": [5.335, 5.335, 12.949], "face": "(10-11)", "cells_in_the_ending": 2, "outer_planes_before_relaxing": "PrO₃, Al₂ at 1.1 Å, Pr₂O₄ at 2.1 Å, O₂ at 2.4 Å", "on_the_relaxed_bare_face": "each element's outermost atom lies at a depth of 0.0 Å for O, 0.3 Å for Pr and 1.5 Å for Al", "hse06_gap_eV": 5.44, "r2scan_rvv10_gap_without_spin_orbit_coupling_eV": 4.48, "spin_orbit_coupling_included": true, "bare_ionisation_energy_eV": 7.28, "bare_electron_affinity_eV": 1.83}, "film": {"formula": "SrGeTeO6", "space_group": "P312", "lattice_lengths_A": [5.067, 5.067, 5.397], "face": "(11-20)", "cells_in_the_ending": 1, "outer_planes_before_relaxing": "O₂, O at 0.4 Å, SrGeTe at 1.0 Å, O at 1.6 Å", "on_the_relaxed_bare_face": "each element's outermost atom lies at a depth of 0.0 Å for O, 1.0 Å for Sr, 1.1 Å for Ge and 1.2 Å for Te", "note": "The lattice lengths are the unstrained crystal's, and the bare levels the strained film's.", "hse06_gap_eV": 5.25, "r2scan_rvv10_gap_without_spin_orbit_coupling_eV": 4.07, "spin_orbit_coupling_included": true, "bare_ionisation_energy_eV": 9.0, "bare_electron_affinity_eV": 3.75}, "fit": "1 cell of SrGeTeO₆(11-20) on 2 of PrAlO₃(10-11), with [0001] along [1-210], in 48.9 Å² and 162 atoms; the film is strained by +4.4% and −1.2% in the plane and −1.8% along its normal", "values": {"valence_offset_eV": -2.36, "conduction_offset_eV": -2.55, "work_of_separation_J_per_m2": 1.89, "shortest_distance_across_A": 1.83, "interface_dipole_eV": -0.63, "alignment": "staggered (type II), with the lower conduction edge in SrGeTeO₆ and the higher valence edge in PrAlO₃"}, "standard_errors": {}, "definitions": {"valence_offset_eV": "The film's valence edge less the substrate's.", "conduction_offset_eV": "The film's conduction edge less the substrate's.", "work_of_separation_J_per_m2": "The energy to part the interface into two relaxed slabs, with the film still strained.", "shortest_distance_across_A": "The shortest distance between an atom of the substrate and one of the film.", "interface_dipole_eV": "How far joining raises the film's levels against the substrate's, from where a common vacuum level puts them."}, "search": ["the learned potential PET-MAD, with D3's dispersion, relaxed 32 placings, and has a work of separation of 1.93 J/m² for this one", "PrAlO₃(10-11) is made neutral by a partly filled outer plane, and ends, before relaxing and in 2 cells of its face, in PrO₃, Al₂ at 1.1 Å, Pr₂O₄ at 2.1 Å, O₂ at 2.4 Å", "SrGeTeO₆ ends, before relaxing and in one cell of its face, in O₂, O at 0.4 Å, SrGeTe at 1.0 Å, O at 1.6 Å", "SrGeTeO₆ is chiral, and the search may have laid it in either hand", "the potential has no spin, and was given La in place of Pr"], "other_endings": [], "bonding": "shortest distance across 1.83 Å (Ge–O, the film's atom first); contacts within 1.17 times their covalent radii and 0.7 Å of both atoms' shortest: Ge–O 2.0 per nm² at 1.83 Å, O–Al 4.1 per nm² at 1.90–2.02 Å, Te–O 2.0 per nm² at 1.90 Å, Sr–O 2.0 per nm² at 2.30 Å, O–Pr 8.2 per nm² at 2.36–2.91 Å", "structure": {"cell_A": [[-2.684, 4.611, 0.0], [-7.921, -4.611, 0.0], [0.0, 0.0, 53.76]], "symbols": "Pr O O O Al Al O O Pr O Pr O O O Al Al O O Pr O Pr O O O Al Al O O Pr O Pr O O O Al Al O O Pr O Pr O O O Al Al O O Pr O Pr O O O Al Al O O Pr O Pr O O O Al Al O O Pr O Pr O O O Al Al O O Pr O Pr O O O Al Al O O O Pr O O O Sr Ge Te O O O O O O Sr Ge Te O O O O O O Sr Ge Te O O O O O O Sr Ge Te O O O O O O Sr Ge Te O O O O O O Sr Ge Te O O O O O O Sr Ge Te O O O O O O Sr Ge Te O O O", "substrate_atoms": 90, "positions_from_the_learned_potential_A": [[-2.87, -1.5, 7.17], [-4.06, 0.64, 7.38], [-3.17, 3.23, 7.52], [-4.78, -2.64, 6.92], [-7.98, 1.49, 8.47], [-2.92, 1.64, 8.39], [-2.57, -0.16, 9.24], [-7.95, -0.09, 9.2], [-2.78, 4.55, 9.35], [-6.61, 2.21, 9.39], [-5.34, -0.03, 9.41], [-1.4, 2.12, 9.33], [-4.04, 2.08, 9.72], [-6.6, -2.4, 9.41], [-2.7, -1.56, 10.53], [-8.02, -1.58, 10.34], [-4.11, -0.7, 11.41], [-9.4, -0.76, 11.4], [-8.06, 1.47, 11.6], [-1.46, -0.68, 11.62], [-2.67, 1.49, 11.59], [-6.76, -0.7, 11.54], [-5.48, 1.6, 11.76], [-7.99, -3.03, 11.68], [-2.73, 4.56, 12.65], [-5.37, -0.04, 12.66], [-5.35, -1.7, 13.58], [-2.73, 2.91, 13.58], [-5.38, 3.04, 13.76], [-9.23, 0.54, 13.76], [-8.0, -1.57, 13.76], [-3.93, 0.54, 13.76], [-6.58, 0.67, 13.94], [-1.28, 0.67, 13.94], [-8.02, 1.51, 14.85], [-2.72, 1.51, 14.85], [-6.77, -2.27, 15.76], [-4.15, 2.34, 15.76], [-2.73, 4.58, 15.94], [-4.12, -2.14, 15.94], [-5.35, -0.03, 15.94], [-1.5, 2.47, 15.94], [-8.0, 0.1, 16.12], [-2.7, 0.1, 16.12], [-5.37, 3.05, 17.02], [-7.99, -1.56, 17.02], [-7.97, -3.22, 17.93], [-5.35, 1.39, 17.93], [-8.0, 1.51, 18.11], [-3.93, 3.63, 18.11], [-2.7, 1.51, 18.11], [-6.55, -0.98, 18.11], [-9.2, -0.85, 18.29], [-3.9, -0.85, 18.29], [-2.72, 4.59, 19.2], [-5.33, -0.02, 19.2], [-1.47, 0.82, 20.11], [-6.77, 0.82, 20.11], [-5.35, 3.06, 20.29], [-6.74, -3.67, 20.29], [-7.97, -1.55, 20.29], [-4.12, 0.94, 20.29], [-2.7, 3.19, 20.47], [-5.32, -1.43, 20.47], [-5.31, -3.07, 21.41], [-2.69, 1.54, 21.39], [-2.72, -0.09, 22.35], [-7.99, -0.09, 22.36], [-2.73, 4.58, 22.56], [-6.54, 2.15, 22.43], [-5.31, 0.01, 22.47], [-1.24, 2.13, 22.42], [-3.91, 2.31, 22.59], [-6.52, -2.32, 22.64], [-5.34, 3.04, 23.64], [-7.98, -1.58, 23.53], [-4.16, -0.87, 24.52], [-9.42, -0.88, 24.52], [-5.33, -3.08, 24.71], [-1.43, -0.58, 24.64], [-2.69, 1.5, 24.66], [-6.8, -0.65, 24.73], [-5.23, 1.49, 24.64], [-7.93, -3.04, 24.74], [-0.13, -0.07, 25.87], [-5.33, -0.01, 25.59], [-6.17, 0.89, 27.05], [-2.75, 2.86, 26.72], [-9.13, 0.55, 26.62], [-8.04, -1.51, 26.68], [-2.82, 2.75, 46.84], [-6.09, 0.83, 46.74], [-8.71, -0.03, 45.9], [-5.32, 2.92, 45.81], [-6.82, -0.28, 45.69], [-9.37, -1.82, 45.64], [-7.43, -2.1, 45.58], [-5.01, -0.98, 44.89], [-1.79, 0.98, 44.89], [-6.9, 0.45, 44.02], [-2.16, 3.27, 43.96], [-4.39, 1.72, 43.85], [-6.56, -3.64, 43.42], [-2.58, 1.54, 43.24], [-5.15, 0.02, 43.25], [-3.26, -0.19, 42.77], [-0.89, 1.29, 42.37], [-5.78, -1.57, 42.3], [-2.92, 2.48, 41.65], [-5.82, 0.8, 41.61], [-8.35, -0.61, 41.33], [-5.18, 3.09, 40.74], [-6.51, -0.78, 40.75], [-9.11, -2.29, 40.75], [-7.23, -2.49, 40.2], [-4.83, -1.05, 39.83], [-1.79, 0.74, 39.8], [-6.85, 0.28, 39.21], [-2.0, 3.13, 39.2], [-4.39, 1.69, 38.84], [-9.14, 0.78, 38.25], [-2.55, 1.53, 38.26], [-5.15, 0.01, 38.26], [-3.27, -0.18, 37.71], [-0.87, 1.26, 37.34], [-5.75, -1.56, 37.31], [-2.89, 2.58, 36.72], [-5.96, 0.82, 36.71], [-8.35, -0.61, 36.35], [-5.18, 3.09, 35.76], [-6.51, -0.78, 35.77], [-9.11, -2.29, 35.77], [-7.23, -2.49, 35.22], [-4.83, -1.05, 34.85], [-1.79, 0.74, 34.82], [-6.85, 0.28, 34.23], [-2.0, 3.13, 34.22], [-4.39, 1.69, 33.86], [-9.14, 0.78, 33.27], [-2.55, 1.53, 33.28], [-5.15, 0.01, 33.28], [-3.27, -0.18, 32.73], [-0.91, 1.16, 32.35], [-5.67, -1.63, 32.31], [-2.85, 2.51, 31.69], [-5.94, 0.73, 31.66], [-8.38, -0.72, 31.41], [-5.06, 3.11, 30.84], [-6.63, -0.9, 30.95], [-9.13, -2.46, 30.71], [-7.2, -2.63, 30.38], [-4.41, -1.27, 29.54], [-1.81, 0.65, 29.7], [-6.69, -0.25, 29.28], [-9.55, -1.56, 29.06], [-4.22, 1.58, 29.04], [-8.35, 1.3, 28.68], [-2.52, 1.59, 28.03], [-5.0, -0.01, 28.27], [-3.51, 0.25, 27.06], [-1.07, 0.99, 27.1], [-5.47, -1.44, 26.98]], "relaxed_positions_A": [[-2.87, -1.5, 7.17], [-4.06, 0.64, 7.38], [-3.17, 3.23, 7.52], [-4.78, -2.64, 6.92], [-7.98, 1.49, 8.47], [-2.92, 1.64, 8.39], [-2.57, -0.16, 9.24], [-7.95, -0.09, 9.2], [-2.78, 4.55, 9.35], [-6.61, 2.21, 9.39], [-5.34, -0.03, 9.41], [-1.4, 2.12, 9.33], [-4.04, 2.08, 9.72], [-6.6, -2.4, 9.41], [-2.7, -1.56, 10.53], [-8.02, -1.58, 10.34], [-4.11, -0.7, 11.41], [-9.4, -0.76, 11.4], [-8.06, 1.47, 11.6], [-1.46, -0.68, 11.62], [-2.67, 1.49, 11.59], [-6.76, -0.7, 11.54], [-5.48, 1.6, 11.76], [-7.99, -3.03, 11.68], [-2.73, 4.56, 12.65], [-5.37, -0.04, 12.66], [-5.35, -1.7, 13.58], [-2.73, 2.91, 13.58], [-5.38, 3.04, 13.76], [-9.23, 0.54, 13.76], [-8.0, -1.57, 13.76], [-3.93, 0.54, 13.76], [-6.58, 0.67, 13.94], [-1.28, 0.67, 13.94], [-8.02, 1.51, 14.85], [-2.72, 1.51, 14.85], [-6.77, -2.27, 15.76], [-4.15, 2.34, 15.76], [-2.73, 4.58, 15.94], [-4.12, -2.14, 15.94], [-5.35, -0.03, 15.94], [-1.5, 2.47, 15.94], [-8.0, 0.1, 16.12], [-2.7, 0.1, 16.12], [-5.37, 3.05, 17.02], [-7.99, -1.56, 17.02], [-7.97, -3.22, 17.93], [-5.35, 1.39, 17.93], [-8.0, 1.51, 18.11], [-3.93, 3.63, 18.11], [-2.7, 1.51, 18.11], [-6.55, -0.98, 18.11], [-9.2, -0.85, 18.29], [-3.9, -0.85, 18.29], [-2.72, 4.59, 19.2], [-5.33, -0.02, 19.2], [-1.47, 0.82, 20.11], [-6.77, 0.82, 20.11], [-5.35, 3.06, 20.29], [-6.74, -3.67, 20.29], [-7.97, -1.55, 20.29], [-4.12, 0.94, 20.29], [-2.7, 3.19, 20.47], [-5.32, -1.43, 20.47], [-5.3, -3.07, 21.38], [-2.68, 1.54, 21.37], [-2.73, -0.1, 22.34], [-8.01, -0.1, 22.35], [-2.72, 4.57, 22.52], [-6.52, 2.11, 22.43], [-5.29, 0.02, 22.43], [-1.22, 2.09, 22.42], [-3.87, 2.31, 22.61], [-6.49, -2.31, 22.65], [-5.33, 3.05, 23.63], [-7.98, -1.58, 23.52], [-4.18, -0.87, 24.51], [-9.44, -0.9, 24.5], [-5.32, -3.07, 24.64], [-1.43, -0.55, 24.64], [-2.7, 1.5, 24.61], [-6.81, -0.61, 24.72], [-5.22, 1.5, 24.64], [-7.9, -3.02, 24.75], [-0.09, -0.07, 25.84], [-5.34, 0.0, 25.56], [-6.09, 0.93, 27.05], [-2.69, 2.83, 26.7], [-9.07, 0.53, 26.58], [-8.03, -1.53, 26.62], [-2.76, 2.77, 46.8], [-6.04, 0.85, 46.7], [-8.66, -0.01, 45.86], [-5.26, 2.93, 45.77], [-6.77, -0.27, 45.66], [-9.32, -1.81, 45.61], [-7.38, -2.08, 45.54], [-4.96, -0.96, 44.85], [-1.73, 1.0, 44.86], [-6.84, 0.46, 43.98], [-2.1, 3.29, 43.93], [-4.34, 1.73, 43.82], [-6.51, -3.62, 43.38], [-2.53, 1.55, 43.2], [-5.1, 0.03, 43.22], [-3.21, -0.17, 42.73], [-0.83, 1.31, 42.33], [-5.72, -1.55, 42.26], [-2.87, 2.49, 41.61], [-5.76, 0.81, 41.58], [-8.29, -0.6, 41.29], [-5.12, 3.1, 40.7], [-6.46, -0.76, 40.71], [-9.06, -2.28, 40.71], [-7.18, -2.47, 40.16], [-4.77, -1.03, 39.79], [-1.73, 0.76, 39.76], [-6.79, 0.29, 39.18], [-1.95, 3.14, 39.16], [-4.33, 1.71, 38.8], [-9.08, 0.8, 38.21], [-2.5, 1.54, 38.22], [-5.1, 0.03, 38.22], [-3.22, -0.17, 37.67], [-0.81, 1.27, 37.3], [-5.69, -1.55, 37.27], [-2.83, 2.6, 36.69], [-5.91, 0.84, 36.68], [-8.29, -0.6, 36.31], [-5.12, 3.1, 35.72], [-6.46, -0.76, 35.73], [-9.06, -2.28, 35.74], [-7.18, -2.47, 35.18], [-4.77, -1.03, 34.81], [-1.73, 0.76, 34.78], [-6.79, 0.29, 34.2], [-1.95, 3.14, 34.19], [-4.33, 1.71, 33.82], [-9.08, 0.8, 33.24], [-2.5, 1.54, 33.24], [-5.1, 0.03, 33.25], [-3.22, -0.17, 32.69], [-0.85, 1.2, 32.34], [-5.61, -1.61, 32.3], [-2.79, 2.55, 31.67], [-5.89, 0.75, 31.65], [-8.32, -0.71, 31.4], [-5.01, 3.1, 30.77], [-6.57, -0.9, 30.91], [-9.07, -2.44, 30.7], [-7.14, -2.63, 30.39], [-4.43, -1.27, 29.55], [-1.74, 0.65, 29.74], [-6.65, -0.2, 29.27], [-9.5, -1.56, 29.05], [-4.15, 1.56, 29.03], [-8.35, 1.29, 28.63], [-2.46, 1.56, 28.0], [-4.95, -0.01, 28.24], [-3.43, 0.19, 27.1], [-0.97, 0.96, 27.17], [-5.48, -1.43, 26.97]], "largest_force_eV_per_A": 0.047}, "notes_on_the_results": {"warnings": ["PrAlO₃'s bare levels, and so the dipole, are those of its partly filled plane, and may be far from a real surface's. So may the line-up, where the crystals hardly bond.", "The slab of SrGeTeO₆ carries a field, by which its levels are put 0.30 eV lower at the interface than in its middle. The values are less sure for that.", "The joined cell has rearranged, moving an atom of O in PrAlO₃ by 2.7 Å, and another search could end elsewhere.", "Alone, the slab of PrAlO₃ has rearranged, moving an atom of O by 1.4 Å. Its bare levels are that slab's, and the work is measured against it."]}, "run_times": ["structure search with the learned potential PET-MAD and D3 (162 atoms): 610 s on 16 vCPUs (AMD EPYC).", "r²SCAN+rVV10 potentials and edges of a bulk crystal in our DFT code, 2 runs (9 to 10 atoms): 5 to 10 s each on 16 vCPUs (AMD EPYC).", "HSE06 band edges of a bulk crystal in our DFT code (10 atoms): 59 s on 16 vCPUs (AMD EPYC).", "HSE06 band edges of a bulk crystal in our DFT code (9 atoms): 10 s on 16 vCPUs (AMD EPYC).", "r²SCAN+rVV10 relaxation of a slab in our DFT code, 3 runs (72 to 162 atoms): 79 to 1,272 s each on 16 vCPUs (AMD EPYC, Intel Xeon).", "r²SCAN+rVV10 single point of a slab in our DFT code, 3 runs (72 to 162 atoms): 24 to 125 s each on 16 vCPUs (AMD EPYC, Intel Xeon)."]}